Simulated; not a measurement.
{"formula": "Sr2NiAl4Ge2", "space_group": "I4/mmm", "property": "orbital make-up of the electronic states", "method": {"name": "r²SCAN, with Löwdin's projections of the states", "program": "our DFT code", "known_error": "In our tests on 61 crystals, our DFT code and VASP agreed within 0.05 eV on a centre and 1 point on a share nine times in ten, but another choice of orbitals often changes a share by 10 to 60% of itself, and typically moves a centre by 0.1 eV, or by 0.3 for an early metal's d and 0.7 for a metal's p."}, "notes": ["Our DFT code projects the states on free atoms' orbitals, made orthogonal by Löwdin's method, and our own script averages over energy, so counts and shares are approximate.", "A shell's centre is the mean energy of the middle 80% of its filled states, over all its element's atoms, and its marks are the means around their 10% and 90% points. Its count includes its share of the bonds, so a formally empty shell has one too.", "Energies are from the Fermi level, and states are counted down to −12 eV, or −17 for Al 3p, Ge 4s and Ge 4p. A shell may have gaps between its marks, so its centre is a mean and needn't be a level. Weight in a distant band can pull a mark far out, and the centre too.", "Densities of states are of both spins, and are converged to about 5%, except beside narrow peaks and in dips. Those at the Fermi level are averaged over about 0.1 eV, so beside a steep edge they take in its tail.", "The rest of the states lies in shells that aren't named, such as most elements' outer s, or in no orbital, as between the atoms. Most metals' empty p shells aren't projected on, so their neighbours' counts and shares take in part of that weight.", "The empty d shell of Sr is projected on for the shares, and not for the counts.", "The d shell of Sr is wide enough to take in part of the neighbours' states, so its weight at the Fermi level can be too high."], "structure": {"cell": {"a": 4.229, "c": 20.702}, "sites": [["Sr", "4e", 0, 0, 0.1844], ["Ni", "2a", 0, 0, 0], ["Al", "8g", 0, 0.5, 0.0625], ["Ge", "4e", 0, 0, 0.3553]], "relaxed_in": "r²SCAN", "starting_structure": "a guess, made by putting other elements into another crystal's structure, and relaxing or resizing it with learned potentials"}, "values": {"filled_shells": {"Ni 3d": {"electrons_per_atom": 8.9, "centre_eV": -2.79, "lower_mark_eV": -4.0, "upper_mark_eV": -2.0}, "Al 3p": {"electrons_per_atom": 2.2, "centre_eV": -4.08, "lower_mark_eV": -9.0, "upper_mark_eV": -1.2}, "Ge 4s": {"electrons_per_atom": 1.5, "centre_eV": -8.72, "lower_mark_eV": -10.4, "upper_mark_eV": -4.5}, "Ge 4p": {"electrons_per_atom": 3.6, "centre_eV": -2.89, "lower_mark_eV": -5.6, "upper_mark_eV": -1.2}}, "states_at_the_fermi_level_per_eV_per_atom": 0.19, "mean_states_per_eV_per_atom_in_ranges_from_the_fermi_level": {"−1.5 to 0 eV": 0.21, "−0.3 to 0 eV": 0.14, "0 to 0.3 eV": 0.29, "0 to 1.5 eV": 0.39}, "shares_at_the_fermi_level_percent": {"Sr 4d": 35, "Al 3p": 18, "Ge 4p": 18, "Ni 3d": 8, "Ge 4s": 2, "the rest": 19}, "states_at_the_fermi_level_per_eV_per_atom_of_its_element": {"Sr 4d": 0.31, "Ni 3d": 0.14, "Al 3p": 0.081, "Ge 4s": 0.018, "Ge 4p": 0.16}}, "ground_state": {"method": "r²SCAN", "program": "our DFT code", "energy_above_hull_meV_per_atom": 1, "magnetic_order": "none"}, "notes_on_the_results": {"notes": ["Within 1.5 eV of the Fermi level the density of states, per eV and atom and averaged over about 0.1 eV, is highest (0.55) at +0.75 eV. It stays above half of that from +0.12 to +1.08 eV. Within 1.5 eV of the Fermi level it is lowest (0.13) at −0.05 eV."]}, "run_times": {"this_property": ["Our DFT code, r²SCAN single point with density of states, 2 runs (9 atoms, 9×9×9 k-mesh, 16×16×16 k-mesh for the density of states): 26 to 27 s each on 16 vCPUs (AMD EPYC).", "Of these, the runs added for the analysis of the shells (methods run: r²SCAN) used 6.9 vCPU-minutes.", "Of these, the runs added for the analysis of the Fermi level (methods run: r²SCAN) used 7.2 vCPU-minutes.", "A calculation may also rest on runs that weren't added for it."]}}